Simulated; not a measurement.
{"series": "Reactions with Al(CH3)3 in the gas: exchange of ligands, by its Al–CH3, at a precursor's N(CH3)2", "what_changes": "the precursor, which may be a fragment of one or the product of its earlier exchanges, and may never have been made", "about": "These values are gathered from the members' own records, and the series may have further members that aren't given here. A pair of members is compared in the methods that have both. The methods disagree on it if two put it in opposite orders, each by more than any stated margin, and it's otherwise too close to tell if one is within that margin. Signs are counted likewise. A percentage is null where the mean size is within the margin. Agreement between methods doesn't show that they're right.", "quantities": [{"quantity": "the reaction's enthalpy at 298 K, in kJ/mol", "methods_and_checks": ["Single points in def2-TZVPD in PySCF, on ωB97X-D3(BJ) structures (or in a few cases ωB97X-V's) that the learned potential OrbMol-v2 proposed, with harmonic thermal terms. Each is one reaction of free molecules in the gas, which was listed by rule, and the pair may react faster in another way. Against measurements on small molecules, ωB97M-V missed three of our five marks. Its reaction enthalpies are off by 7 kJ/mol on average (8%) in 27 cases with no transition metal, which passed, and by 20 (24%) in 14 with one, which missed. Its 16 rates of abstraction are off threefold on average, which passed. Its 12 other rates are off twentyfold, and their changes between like cases by 106%, which missed. The worst are its only two of transition metals: Ti(NMe2)4 with NH3 is ten million times too slow, for no known reason, and Fe(CO)4 with H2, which changes spin, 20,000 times too fast. Its 20 activation energies are off by 7 kJ/mol (42%), which missed. In that order CCSD(T), which lacks that Ti case, is off by 6%, 16%, elevenfold, eightfold and 21%. Four more cases have no calculated rate. Nearly all the rates are of silanes and germanes, and none is of Mo, W, Ru, Rh or Ir, nor of an exchange between centres, a silylation, an addition to an oxo or a transfer of O."], "members": [{"member": "Al(N(CH3)2)3 + Al(CH3)3 → Al(N(CH3)2)2(CH3) + Al(N(CH3)2)(CH3)2", "note": "Its own record has doubts.", "ωB97M-V": -18.4, "PW6B95-D3(BJ)": -17.6, "PBE0-D3(BJ)": -18.5, "r²SCAN-D4": -19.1}, {"member": "Hf(N(CH3)2)3Cp + Al(CH3)3 → Hf(N(CH3)2)2(CH3)Cp + Al(N(CH3)2)(CH3)2 (Cp is cyclopentadienyl, C5H5)", "note": "Its own record has doubts.", "ωB97M-V": -0.8, "PW6B95-D3(BJ)": 0.5, "PBE0-D3(BJ)": 1.5, "r²SCAN-D4": 0.1}, {"member": "Hf(N(CH3)2)4 + Al(CH3)3 → Hf(N(CH3)2)3(CH3) + Al(N(CH3)2)(CH3)2", "note": "Its own record has doubts.", "ωB97M-V": 2.7, "PW6B95-D3(BJ)": 2.6, "PBE0-D3(BJ)": 6.0, "r²SCAN-D4": 3.0}, {"member": "Mo((CH3)3CN)2(N(CH3)2)2 + Al(CH3)3 → Mo((CH3)3CN)2(N(CH3)2)(CH3) + Al(N(CH3)2)(CH3)2", "note": "Its own record has doubts.", "ωB97M-V": -27.8, "PW6B95-D3(BJ)": -23.4, "PBE0-D3(BJ)": -20.6, "r²SCAN-D4": -21.0}, {"member": "Mo(N(CH3)2)4 + Al(CH3)3 → Mo(N(CH3)2)3(CH3) + Al(N(CH3)2)(CH3)2", "note": "Its own record has doubts.", "ωB97M-V": 2.8, "PW6B95-D3(BJ)": 4.1, "PBE0-D3(BJ)": 6.8, "r²SCAN-D4": 5.2}, {"member": "Nb((CH3)3CN)(N(CH3)2)3 + Al(CH3)3 → Nb((CH3)3CN)(N(CH3)2)2(CH3) + Al(N(CH3)2)(CH3)2", "note": "Its own record has doubts.", "ωB97M-V": -3.0, "PW6B95-D3(BJ)": 1.1, "PBE0-D3(BJ)": 0.8, "r²SCAN-D4": 0.1}, {"member": "Nb(N(CH3)2)5 + Al(CH3)3 → Nb(N(CH3)2)4(CH3) + Al(N(CH3)2)(CH3)2", "note": "Its own record has doubts.", "ωB97M-V": -11.0, "PW6B95-D3(BJ)": -5.2, "PBE0-D3(BJ)": -10.1, "r²SCAN-D4": -8.6}, {"member": "Sb(N(CH3)2)3 + Al(CH3)3 → Sb(N(CH3)2)2(CH3) + Al(N(CH3)2)(CH3)2", "note": "Its own record has doubts.", "ωB97M-V": -64.0, "PW6B95-D3(BJ)": -63.1, "PBE0-D3(BJ)": -62.7, "r²SCAN-D4": -62.6}, {"member": "Sc(N(CH3)2)3 + Al(CH3)3 → Sc(N(CH3)2)2(CH3) + Al(N(CH3)2)(CH3)2", "note": "Its own record has doubts.", "ωB97M-V": 13.2, "PW6B95-D3(BJ)": 15.8, "PBE0-D3(BJ)": 17.4, "r²SCAN-D4": 16.6}, {"member": "Si(CH3)3(N(CH3)2) + Al(CH3)3 → Si(CH3)4 + Al(N(CH3)2)(CH3)2", "ωB97M-V": -41.1, "PW6B95-D3(BJ)": -43.4, "PBE0-D3(BJ)": -42.8, "r²SCAN-D4": -45.4}, {"member": "SiH(N(CH3)2)3 + Al(CH3)3 → SiH(CH3)(N(CH3)2)2 + Al(N(CH3)2)(CH3)2", "note": "Its own record has doubts.", "ωB97M-V": -26.1, "PW6B95-D3(BJ)": -29.6, "PBE0-D3(BJ)": -28.2, "r²SCAN-D4": -30.5}, {"member": "SiH3N(CH3)2 + Al(CH3)3 → SiH3CH3 + Al(N(CH3)2)(CH3)2", "note": "Its own record has doubts.", "ωB97M-V": -48.5, "PW6B95-D3(BJ)": -49.8, "PBE0-D3(BJ)": -49.3, "r²SCAN-D4": -52.4}, {"member": "Sn(N(CH3)2)4 + Al(CH3)3 → Sn(N(CH3)2)3(CH3) + Al(N(CH3)2)(CH3)2", "note": "Its own record has doubts.", "ωB97M-V": -80.4, "PW6B95-D3(BJ)": -81.3, "PBE0-D3(BJ)": -81.1, "r²SCAN-D4": -82.5}, {"member": "Ta((CH3)3CN)(N(CH3)2)3 + Al(CH3)3 → Ta((CH3)3CN)(N(CH3)2)2(CH3) + Al(N(CH3)2)(CH3)2", "note": "Its own record has doubts.", "ωB97M-V": -2.0, "PW6B95-D3(BJ)": 1.4, "PBE0-D3(BJ)": 0.5, "r²SCAN-D4": -0.8}, {"member": "Ta(N(CH3)2)5 + Al(CH3)3 → Ta(N(CH3)2)4(CH3) + Al(N(CH3)2)(CH3)2", "ωB97M-V": -5.3, "PW6B95-D3(BJ)": -1.4, "PBE0-D3(BJ)": -5.7, "r²SCAN-D4": -5.6}, {"member": "Ti(N(CH3)2)2Cl2 + Al(CH3)3 → Ti(N(CH3)2)(CH3)Cl2 + Al(N(CH3)2)(CH3)2", "note": "Its own record has doubts.", "ωB97M-V": 22.6, "PW6B95-D3(BJ)": 27.5, "PBE0-D3(BJ)": 29.9, "r²SCAN-D4": 31.2}, {"member": "Ti(N(CH3)2)3Cp + Al(CH3)3 → Ti(N(CH3)2)2(CH3)Cp + Al(N(CH3)2)(CH3)2 (Cp is cyclopentadienyl, C5H5)", "note": "Its own record has doubts.", "ωB97M-V": -8.9, "PW6B95-D3(BJ)": -4.9, "PBE0-D3(BJ)": -2.6, "r²SCAN-D4": -0.2}, {"member": "Ti(N(CH3)2)4 + Al(CH3)3 → Ti(N(CH3)2)3(CH3) + Al(N(CH3)2)(CH3)2", "note": "Its own record has doubts.", "ωB97M-V": 2.3, "PW6B95-D3(BJ)": 3.7, "PBE0-D3(BJ)": 8.8, "r²SCAN-D4": 7.8}, {"member": "V(N(CH3)2)4 + Al(CH3)3 → V(N(CH3)2)3(CH3) + Al(N(CH3)2)(CH3)2", "note": "Its own record has doubts.", "ωB97M-V": 6.1, "PW6B95-D3(BJ)": 9.3, "PBE0-D3(BJ)": 11.3, "r²SCAN-D4": 12.0}, {"member": "W((CH3)3CN)2(N(CH3)2)2 + Al(CH3)3 → W((CH3)3CN)2(N(CH3)2)(CH3) + Al(N(CH3)2)(CH3)2", "note": "Its own record has doubts.", "ωB97M-V": -21.7, "PW6B95-D3(BJ)": -18.6, "PBE0-D3(BJ)": -16.6, "r²SCAN-D4": -17.9}, {"member": "Zr(N(CH3)2)4 + Al(CH3)3 → Zr(N(CH3)2)3(CH3) + Al(N(CH3)2)(CH3)2", "note": "Its own record has doubts.", "ωB97M-V": 3.7, "PW6B95-D3(BJ)": 4.3, "PBE0-D3(BJ)": 8.0, "r²SCAN-D4": 5.2}], "agreement": {"margin": 4.0, "all methods": {"on_each_member's_sign": {"agree": 12, "disagree": 0, "too_close_to_tell": 9}, "on_each_pair's_order": {"agree": 170, "disagree": 0, "too_close_to_tell": 40}}, "PW6B95-D3(BJ) against ωB97M-V": {"on_each_member's_sign": {"agree": 13, "disagree": 0, "too_close_to_tell": 8}, "on_each_pair's_order": {"agree": 176, "disagree": 0, "too_close_to_tell": 34}, "mean_difference": 1.79, "mean_absolute_difference_as_percent_of_the_mean_size": 13.0, "mean_absolute_difference_in_changes_between_members_as_percent_of_their_mean_size": 10.1}, "PBE0-D3(BJ) against ωB97M-V": {"on_each_member's_sign": {"agree": 13, "disagree": 0, "too_close_to_tell": 8}, "on_each_pair's_order": {"agree": 184, "disagree": 0, "too_close_to_tell": 26}, "mean_difference": 2.78, "mean_absolute_difference_as_percent_of_the_mean_size": 17.0, "mean_absolute_difference_in_changes_between_members_as_percent_of_their_mean_size": 12.4}, "r²SCAN-D4 against ωB97M-V": {"on_each_member's_sign": {"agree": 13, "disagree": 0, "too_close_to_tell": 8}, "on_each_pair's_order": {"agree": 179, "disagree": 0, "too_close_to_tell": 31}, "mean_difference": 1.91, "mean_absolute_difference_as_percent_of_the_mean_size": 17.4, "mean_absolute_difference_in_changes_between_members_as_percent_of_their_mean_size": 15.8}}}, {"quantity": "the enthalpy of the fastest path's highest saddle over the free reactants at 298 K, in kJ/mol", "methods_and_checks": ["Single points in def2-TZVPD in PySCF, on ωB97X-D3(BJ) structures (or in a few cases ωB97X-V's) that the learned potential OrbMol-v2 proposed, with harmonic thermal terms. Each is one reaction of free molecules in the gas, which was listed by rule, and the pair may react faster in another way. Against measurements on small molecules, ωB97M-V missed three of our five marks. Its reaction enthalpies are off by 7 kJ/mol on average (8%) in 27 cases with no transition metal, which passed, and by 20 (24%) in 14 with one, which missed. Its 16 rates of abstraction are off threefold on average, which passed. Its 12 other rates are off twentyfold, and their changes between like cases by 106%, which missed. The worst are its only two of transition metals: Ti(NMe2)4 with NH3 is ten million times too slow, for no known reason, and Fe(CO)4 with H2, which changes spin, 20,000 times too fast. Its 20 activation energies are off by 7 kJ/mol (42%), which missed. In that order CCSD(T), which lacks that Ti case, is off by 6%, 16%, elevenfold, eightfold and 21%. Four more cases have no calculated rate. Nearly all the rates are of silanes and germanes, and none is of Mo, W, Ru, Rh or Ir, nor of an exchange between centres, a silylation, an addition to an oxo or a transfer of O."], "members": [{"member": "Hf(N(CH3)2)3Cp + Al(CH3)3 → Hf(N(CH3)2)2(CH3)Cp + Al(N(CH3)2)(CH3)2 (Cp is cyclopentadienyl, C5H5)", "note": "Its own record has doubts.", "ωB97M-V": -24.6, "PW6B95-D3(BJ)": -28.2, "PBE0-D3(BJ)": -17.5, "r²SCAN-D4": -15.8}, {"member": "Mo(N(CH3)2)4 + Al(CH3)3 → Mo(N(CH3)2)3(CH3) + Al(N(CH3)2)(CH3)2", "note": "Its own record has doubts.", "ωB97M-V": -3.4, "PW6B95-D3(BJ)": -8.6, "PBE0-D3(BJ)": 2.4, "r²SCAN-D4": 2.1}, {"member": "Nb(N(CH3)2)5 + Al(CH3)3 → Nb(N(CH3)2)4(CH3) + Al(N(CH3)2)(CH3)2", "note": "Its own record has doubts.", "ωB97M-V": -34.1, "PW6B95-D3(BJ)": -40.1, "PBE0-D3(BJ)": -20.6, "r²SCAN-D4": -16.2}, {"member": "Sb(N(CH3)2)3 + Al(CH3)3 → Sb(N(CH3)2)2(CH3) + Al(N(CH3)2)(CH3)2", "note": "Its own record has doubts.", "ωB97M-V": -14.6, "PW6B95-D3(BJ)": -25.1, "PBE0-D3(BJ)": -21.2, "r²SCAN-D4": -24.8}, {"member": "Si(CH3)3(N(CH3)2) + Al(CH3)3 → Si(CH3)4 + Al(N(CH3)2)(CH3)2", "ωB97M-V": 57.5, "PW6B95-D3(BJ)": 51.0, "PBE0-D3(BJ)": 55.1, "r²SCAN-D4": 54.7}, {"member": "SiH(N(CH3)2)3 + Al(CH3)3 → SiH(CH3)(N(CH3)2)2 + Al(N(CH3)2)(CH3)2", "note": "Its own record has doubts.", "ωB97M-V": 29.8, "PW6B95-D3(BJ)": 23.7, "PBE0-D3(BJ)": 25.5, "r²SCAN-D4": 27.0}, {"member": "SiH3N(CH3)2 + Al(CH3)3 → SiH3CH3 + Al(N(CH3)2)(CH3)2", "note": "Its own record has doubts.", "ωB97M-V": 4.0, "PW6B95-D3(BJ)": 0.9, "PBE0-D3(BJ)": -2.7, "r²SCAN-D4": -2.3}, {"member": "Sn(N(CH3)2)4 + Al(CH3)3 → Sn(N(CH3)2)3(CH3) + Al(N(CH3)2)(CH3)2", "note": "Its own record has doubts.", "ωB97M-V": -62.1, "PW6B95-D3(BJ)": -65.4, "PBE0-D3(BJ)": -55.9, "r²SCAN-D4": -58.7}, {"member": "Ta((CH3)3CN)(N(CH3)2)3 + Al(CH3)3 → Ta((CH3)3CN)(N(CH3)2)2(CH3) + Al(N(CH3)2)(CH3)2", "note": "Its own record has doubts.", "ωB97M-V": -31.5, "PW6B95-D3(BJ)": -38.6, "PBE0-D3(BJ)": -26.1, "r²SCAN-D4": -24.6}, {"member": "Ti(N(CH3)2)2Cl2 + Al(CH3)3 → Ti(N(CH3)2)(CH3)Cl2 + Al(N(CH3)2)(CH3)2", "note": "Its own record has doubts.", "ωB97M-V": -3.1, "PW6B95-D3(BJ)": -4.0, "PBE0-D3(BJ)": 3.9, "r²SCAN-D4": 7.9}, {"member": "Ti(N(CH3)2)3Cp + Al(CH3)3 → Ti(N(CH3)2)2(CH3)Cp + Al(N(CH3)2)(CH3)2 (Cp is cyclopentadienyl, C5H5)", "note": "Its own record has doubts.", "ωB97M-V": -8.4, "PW6B95-D3(BJ)": -18.8, "PBE0-D3(BJ)": -4.8, "r²SCAN-D4": -4.6}, {"member": "Ti(N(CH3)2)4 + Al(CH3)3 → Ti(N(CH3)2)3(CH3) + Al(N(CH3)2)(CH3)2", "note": "Its own record has doubts.", "ωB97M-V": -6.4, "PW6B95-D3(BJ)": -9.5, "PBE0-D3(BJ)": 0.4, "r²SCAN-D4": 1.3}, {"member": "W((CH3)3CN)2(N(CH3)2)2 + Al(CH3)3 → W((CH3)3CN)2(N(CH3)2)(CH3) + Al(N(CH3)2)(CH3)2", "note": "Its own record has doubts.", "ωB97M-V": -31.4, "PW6B95-D3(BJ)": -33.9, "PBE0-D3(BJ)": -25.2, "r²SCAN-D4": -22.3}], "agreement": {"margin": 4.0, "all methods": {"on_each_member's_sign": {"agree": 9, "disagree": 0, "too_close_to_tell": 4}, "on_each_pair's_order": {"agree": 62, "disagree": 5, "too_close_to_tell": 11}}, "PW6B95-D3(BJ) against ωB97M-V": {"on_each_member's_sign": {"agree": 10, "disagree": 0, "too_close_to_tell": 3}, "on_each_pair's_order": {"agree": 70, "disagree": 0, "too_close_to_tell": 8}, "mean_difference": -5.25, "mean_absolute_difference_as_percent_of_the_mean_size": 22.0, "mean_absolute_difference_in_changes_between_members_as_percent_of_their_mean_size": 10.0}, "PBE0-D3(BJ) against ωB97M-V": {"on_each_member's_sign": {"agree": 9, "disagree": 0, "too_close_to_tell": 4}, "on_each_pair's_order": {"agree": 63, "disagree": 2, "too_close_to_tell": 13}, "mean_difference": 3.2, "mean_absolute_difference_as_percent_of_the_mean_size": 26.2, "mean_absolute_difference_in_changes_between_members_as_percent_of_their_mean_size": 20.4}, "r²SCAN-D4 against ωB97M-V": {"on_each_member's_sign": {"agree": 9, "disagree": 0, "too_close_to_tell": 4}, "on_each_pair's_order": {"agree": 62, "disagree": 4, "too_close_to_tell": 12}, "mean_difference": 4.0, "mean_absolute_difference_as_percent_of_the_mean_size": 30.9, "mean_absolute_difference_in_changes_between_members_as_percent_of_their_mean_size": 26.6}}}]}